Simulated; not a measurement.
{"series": "Ordered monolayers: R = octyl; bare Rh(111); 3.22 molecules per nm²", "what_changes": "the head", "about": "These values are gathered from the members' own records, and the series may have further members that aren't given here. A pair of members is compared in the methods that have both. The methods disagree on it if two put it in opposite orders, each by more than any stated margin, and it's otherwise too close to tell if one is within that margin. Signs are counted likewise. A percentage is null where the mean size is within the margin. Agreement between methods doesn't show that they're right.", "quantities": [{"quantity": "the energy of the equation, per molecule, in eV", "methods_and_checks": ["Plane-wave PAW DFT in VASP 6.6.1, at 0 K with no vibrations. rev-vdW-DF2 relaxed the structures, and r²SCAN+rVV10, optB88-vdW and BEEF-vdW are single points on those. These calculations missed our marks against measured monolayers, as their changes of work function are off by 69 to 87%, mostly too negative, and their energies are unchecked. A second, harder search of 55 random layers found a packing over 0.1 eV lower for 3 of them, by up to 0.3 eV (16%). It moved their changes of work function, which depend strongly on the packing, by about 0.14 eV (12%) on average, and by up to 1.6 eV."], "members": [{"member": "R–PO(OH)₂ → RPO₃* + H₂", "rev-vdW-DF2": -1.37, "r²SCAN+rVV10": -1.6, "optB88-vdW": -1.71, "BEEF-vdW": -0.89}, {"member": "R–PO(OH)₂ → RPO₃H* + ½ H₂", "rev-vdW-DF2": -2.06, "r²SCAN+rVV10": -2.34, "optB88-vdW": -2.42, "BEEF-vdW": -1.55}, {"member": "R–SO₃H → RSO₃* + ½ H₂", "rev-vdW-DF2": -1.64, "r²SCAN+rVV10": -1.98, "optB88-vdW": -1.96, "BEEF-vdW": -1.23}], "agreement": {"margin": 0.1, "all methods": {"on_each_member's_sign": {"agree": 3, "disagree": 0}, "on_each_pair's_order": {"agree": 3, "disagree": 0}}, "r²SCAN+rVV10 against rev-vdW-DF2": {"on_each_member's_sign": {"agree": 3, "disagree": 0}, "on_each_pair's_order": {"agree": 3, "disagree": 0}, "mean_difference": -0.283, "mean_absolute_difference_as_percent_of_the_mean_size": 16.8, "mean_absolute_difference_in_changes_between_members_as_percent_of_their_mean_size": 15.9}, "optB88-vdW against rev-vdW-DF2": {"on_each_member's_sign": {"agree": 3, "disagree": 0}, "on_each_pair's_order": {"agree": 3, "disagree": 0}, "mean_difference": -0.34, "mean_absolute_difference_as_percent_of_the_mean_size": 20.1, "mean_absolute_difference_in_changes_between_members_as_percent_of_their_mean_size": 5.8}, "BEEF-vdW against rev-vdW-DF2": {"on_each_member's_sign": {"agree": 3, "disagree": 0}, "on_each_pair's_order": {"agree": 3, "disagree": 0}, "mean_difference": 0.467, "mean_absolute_difference_as_percent_of_the_mean_size": 27.6, "mean_absolute_difference_in_changes_between_members_as_percent_of_their_mean_size": 14.5}}}, {"quantity": "the change of work function, in eV", "methods_and_checks": ["Plane-wave PAW DFT in VASP 6.6.1, at 0 K with no vibrations. rev-vdW-DF2 relaxed the structures, and r²SCAN+rVV10, optB88-vdW and BEEF-vdW are single points on those. These calculations missed our marks against measured monolayers, as their changes of work function are off by 69 to 87%, mostly too negative, and their energies are unchecked. A second, harder search of 55 random layers found a packing over 0.1 eV lower for 3 of them, by up to 0.3 eV (16%). It moved their changes of work function, which depend strongly on the packing, by about 0.14 eV (12%) on average, and by up to 1.6 eV."], "members": [{"member": "R–PO(OH)₂ → RPO₃* + H₂", "rev-vdW-DF2": -0.86, "r²SCAN+rVV10": -0.69, "optB88-vdW": -0.79, "BEEF-vdW": -0.61}, {"member": "R–PO(OH)₂ → RPO₃H* + ½ H₂", "rev-vdW-DF2": -1.44, "r²SCAN+rVV10": -1.37, "optB88-vdW": -1.4, "BEEF-vdW": -1.25}, {"member": "R–SO₃H → RSO₃* + ½ H₂", "rev-vdW-DF2": -2.25, "r²SCAN+rVV10": -2.2, "optB88-vdW": -2.2, "BEEF-vdW": -2.03}], "agreement": {"margin": 0.3, "all methods": {"on_each_member's_sign": {"agree": 3, "disagree": 0}, "on_each_pair's_order": {"agree": 3, "disagree": 0}}, "r²SCAN+rVV10 against rev-vdW-DF2": {"on_each_member's_sign": {"agree": 3, "disagree": 0}, "on_each_pair's_order": {"agree": 3, "disagree": 0}, "mean_difference": 0.0967, "mean_absolute_difference_as_percent_of_the_mean_size": 6.4, "mean_absolute_difference_in_changes_between_members_as_percent_of_their_mean_size": 8.6}, "optB88-vdW against rev-vdW-DF2": {"on_each_member's_sign": {"agree": 3, "disagree": 0}, "on_each_pair's_order": {"agree": 3, "disagree": 0}, "mean_difference": 0.0533, "mean_absolute_difference_as_percent_of_the_mean_size": 3.5, "mean_absolute_difference_in_changes_between_members_as_percent_of_their_mean_size": 2.2}, "BEEF-vdW against rev-vdW-DF2": {"on_each_member's_sign": {"agree": 3, "disagree": 0}, "on_each_pair's_order": {"agree": 3, "disagree": 0}, "mean_difference": 0.22, "mean_absolute_difference_as_percent_of_the_mean_size": 14.5, "mean_absolute_difference_in_changes_between_members_as_percent_of_their_mean_size": 4.3}}}]}